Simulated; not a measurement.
{"formula": "V12AuSi3", "space_group": "Pmmm", "property": "plasma frequency and Fermi velocity", "method": {"name": "r²SCAN", "program": "The DFT code and BoltzTraP2 26.3.1", "known_error": "In our tests on 28 metals, its plasma frequencies missed the measured ones by 13% in the median and were mostly too high, most of all in the magnets Fe and FeSn, at 1.7 and 2.6 times the measured."}, "notes": ["BoltzTraP2 interpolated the bands from 1980 irreducible k-points. The sums over the Fermi surface are at 300 K, without spin–orbit coupling, averaged over magnetic domains. The plasma frequency is Drude's, unscreened. All electrons are taken to have one mean free path λ, which isn't calculated. Correlations that make electrons heavier are left out.", "These are the figures of the magnetic order that is given, and can change much with that order."], "caution": "The crystal's structure or ground state is in some doubt; see the notes after the results.", "structure": {"cell": {"a": 4.746, "b": 4.718, "c": 9.448}, "sites": [["V", "2m", 0, 0.2442, 0], ["V", "2n", 0, 0.2539, 0.5], ["V", "2s", 0.5, 0, 0.1269], ["V", "2s", 0.5, 0, 0.3705], ["V", "4x", 0.2466, 0.5, 0.2586], ["Au", "1f", 0.5, 0.5, 0], ["Si", "1h", 0.5, 0.5, 0.5], ["Si", "2q", 0, 0, 0.2534]], "relaxed_in": "r²SCAN", "starting_structure": "a guess, made by putting other elements into another crystal's structure, and relaxing or resizing it with learned potentials"}, "values": {"plasma_frequency_eV": 1.81, "rms_fermi_velocity_1e5_m_per_s": 1.17, "resistivity_times_mean_free_path_1e-16_ohm_m2": 20.0, "lowest_plasma_frequency_eV": 1.79, "highest_plasma_frequency_eV": 1.84, "resistivity_times_mean_free_path_along_best_axis_1e-16_ohm_m2": 18.5, "resistivity_times_mean_free_path_along_worst_axis_1e-16_ohm_m2": 21.8}, "ground_state": {"method": "r²SCAN", "program": "dft", "energy_above_hull_meV_per_atom": 16, "magnetic_order": "antiferromagnetic"}, "notes_on_the_results": {"notes": ["The plasma frequency is 1.84 eV along a, 1.80 along b and 1.79 along c, with a root mean square of 1.81. On their own k-mesh, these sums have 1.21 states per eV and atom at the Fermi level.", "The resistivity times λ is 18.5 × 10⁻¹⁶ Ω m² along b, 19.9 along a and 21.8 along c, with a harmonic mean of 20.0.", "The remaining notes are on the crystal's structure and ground state.", "DFT often gives a metal weak moments that the real one lacks, so this one's may not be real.", "In its magnetic order, a distortion strains the crystal by up to 0.2% and shifts atoms by up to 0.05 Å, which is averaged out in the structure that is given."]}, "run_times": {"this_property": ["r²SCAN single point with band energies, 11 runs (16 atoms, 448 k-points, spin-polarised): from 1.8 min (bands at 112 k-points) to 2.8 min (bands at 320 k-points) on 16 vCPUs (AMD EPYC), summing to 24 min.", "BoltzTraP2, band interpolation and Boltzmann transport, 4 runs (16 atoms, 26 bands): from 7 s (112 irreducible k-points) to 25 s (1,980 irreducible k-points) on 4 vCPUs (AMD EPYC), summing to 51 s.", "Together these used 6.4 vCPU-hours."]}}